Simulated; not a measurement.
{"property": "how strain changes a point defect's energies", "host": "monoclinic ZrO2", "formula": "ZrO2", "defect": "Al on a site of Zr paired with Ta on a site of Zr", "symbol": "Al_Zr–Ta_Zr", "method": "Plane-wave PAW DFT, in a supercell of 144 sites with one k-point away from Γ, Gaussian smearing of 0.01 eV and no symmetry, at 0 K and without vibrations, dispersion or spin–orbit coupling. Each charge starts from its own lowest site, structure and spin, which a search of many sites, rebonded shapes and random moves had found in r²SCAN and HSE06, without strain and with an older build. HSE06 relaxed the atoms to 0.005 eV/Å without strain, and to 0.01 at each strain of the series. DD-r²SCAN and r²SCAN each moved the atoms again, without strain. Each method has its own lattice and elastic constants, and its cutoff's middle is 510 eV in HSE06, 570 eV in DD-r²SCAN and 570 eV in r²SCAN. DD-r²SCAN is a dielectric-dependent global hybrid on r²SCAN, whose 20.6% of exact exchange is the inverse of r²SCAN's optical permittivity. Each relaxed cell was searched for lower electronic states, with an open shell's net spin held. A strained one starts from the unstrained structure and magnetic order, so another form may come lower under strain. Dipoles come from the stress less the perfect supercell's, averaged over the defect's own symmetry. Charged formation energies have Kumagai and Oba's correction, with r²SCAN's static permittivity and its slope in the strain. Their dipoles take the band edge's own slope, in place of the program's estimated offset.", "known_error": "Against measurements, and as a share of their mean size, HSE06 missed the volumes of 12 dopants in Si, Ge, GaAs and diamond by 20% on average, the pressure shifts of 16 levels in Si, Ge, GaAs and InP by 19%, and the traceless dipoles of 6 defects in Si and diamond by 26%, with every clear sign right. Most of those levels' shifts are largely the band's own. No other host was checked, and so no oxide or nitride.", "definitions": "Strain and stress are positive in tension. The conventional cell's a lies along x and its b in the plane of x and y, and tensors are listed as xx, yy, zz, yz, xz and xy. The elastic dipole is minus the formation energy's slope in the strain, with the atoms' chemical potentials fixed. The relaxation volume is that energy's slope in the pressure, where 1 Å³ is 6.24 meV/GPa. It's the crystal's change of volume at a fixed number of sites. An atom's listed neighbours are only its nearest, and may leave out bonds that are over about a tenth longer. A charged defect's values depend on where its electrons go, and have the Fermi level tied to the valence band's top unless they name the conduction band. Where a strain splits either edge, dipoles and slopes take its mean, while the series takes the highest valence state and the lowest conduction one. Under biaxial strain the crystal is a film on the named plane with a free face, and under uniaxial stress a bar along the named direction with free sides, both by linear elasticity. The values hold only for the printed form and its copies under the host's symmetry. Any form on an unlike site or along an unlike bond wasn't strained, though it can lie close in energy and have slopes of the other sign.", "notes": ["By the search it can also take the charge +1 and +2, at which it wasn't strained.", "All the methods share a supercell and k-point that needn't have the host's symmetry. Where an unpaired electron has nearly equal orbitals to choose from, that can pick one or turn the dipole."], "host_crystal": {"space_group": "P2_1/c", "a_b_c_Å": {"HSE06": [5.15, 5.197, 5.323], "DD-r²SCAN": [5.135, 5.199, 5.305], "r²SCAN": [5.153, 5.225, 5.33]}, "β_in_HSE06_degrees": 99.6, "volume_per_atom_Å3": {"HSE06": 11.71, "DD-r²SCAN": 11.65, "r²SCAN": 11.8}, "bulk_modulus_GPa": {"HSE06": 203, "DD-r²SCAN": 185, "r²SCAN": 176}, "elastic_constants_in_HSE06_GPa": {"C11": 344, "C12": 177, "C13": 107, "C15": 45, "C22": 393, "C23": 170, "C25": -6, "C33": 293, "C35": 1, "C44": 87, "C46": -10, "C55": 92, "C66": 130}, "band_gap_eV": {"HSE06": 5.3, "DD-r²SCAN": 6.02, "r²SCAN": 4.15}, "gap_under_pressure_meV_per_GPa": {"HSE06": -3.6, "DD-r²SCAN": 1.9, "r²SCAN": 0.8}, "dipole_to_add_per_unit_charge_for_the_conduction_band_in_HSE06_eV": [0.1, 3.7, -3.5, 0.0, -2.1, 0.0]}, "states": [{"charge": 0, "net_spin_μB": 0, "structure_in_HSE06": {"point_group_within_0.1_Å": "1", "in_words": "One Ta has 7 O at 1.94 to 2.29 Å, and lies on a site of Zr, which in the perfect crystal has 7 neighbours at a mean 2.15 Å. One Al has 6 O at 1.86 to 2.11 Å, and lies 0.24 Å from a site of Zr, which in the perfect crystal has 7 neighbours at a mean 2.15 Å. The host's other largest moves are O by 0.39 Å.", "nearest_atoms_Å": ["Ta -0.16 -1.10 1.40", "Al 0.16 1.09 -1.40", "O -1.41 2.10 -1.53", "O -1.36 0.24 2.14", "O -0.52 0.33 -3.03", "O 1.50 -0.31 0.71", "O -1.76 -2.24 1.09", "O 0.93 2.22 0.09", "O -0.77 -0.40 -0.41", "O 1.71 -0.03 -2.04", "O 0.47 -2.57 2.74", "O 1.30 2.52 -2.44", "O 0.88 -0.12 3.09", "O 0.89 -2.73 0.19"]}, "Bader_charges_and_volumes_in_HSE06": "Ta +3.09 e and 9.0 Å³; Al +2.59 e and 3.6 Å³; the perfect host's O -1.36 e and 12.7 Å³; the perfect host's Zr +2.73 e and 9.8 Å³", "elastic_dipole_eV": {"HSE06": [-13.9, -18.2, -7.2, -0.2, 1.0, -2.9], "DD-r²SCAN": [-14.1, -20.2, -6.5, -0.3, 0.8, -3.0], "r²SCAN": [-13.0, -19.0, -5.7, -0.1, 0.7, -2.9]}, "relaxation_volume_Å3": {"HSE06": -9.1, "DD-r²SCAN": -8.7, "r²SCAN": -8.4}, "slopes_of_the_formation_energy": {"meV_per_%_of_biaxial_strain": {"(0 0 1)": {"HSE06": 257, "DD-r²SCAN": 280, "r²SCAN": 265}}, "meV_per_%_of_strain_under_uniaxial_stress": {"[1 0 0]": {"HSE06": 62, "DD-r²SCAN": 54, "r²SCAN": 49}}}}, {"charge": -1, "net_spin_μB": 1, "structure_in_HSE06": {"point_group_within_0.04_Å": "1", "in_words": "One Al has 6 O at 1.86 to 2.10 Å, and lies 0.26 Å from a site of Zr, which in the perfect crystal has 7 neighbours at a mean 2.15 Å. One Ta has 7 O at 2.02 to 2.22 Å, and lies on a site of Zr, which in the perfect crystal has 7 neighbours at a mean 2.15 Å. The host's other largest moves are O by 0.40 Å. The largest moments, in μB, are 0.60 on Ta.", "nearest_atoms_Å": ["Ta 0.94 0.14 1.62", "Al -0.94 -0.14 -1.62", "O -2.48 0.90 -1.76", "O -1.86 -1.57 -0.70", "O -1.58 -0.87 -3.29", "O 0.60 -1.46 0.44", "O 2.09 1.63 0.90", "O 2.66 -0.94 1.95", "O -0.17 1.02 -0.10", "O 0.65 -1.27 -2.30", "O 0.22 1.29 -2.65", "O -0.56 1.29 2.57", "O 1.71 0.84 3.47", "O -0.11 -1.30 2.92"]}, "Bader_charges_and_volumes_in_HSE06": "Al +2.59 e and 3.6 Å³; Ta +2.73 e and 10.3 Å³", "elastic_dipole_eV": {"HSE06": [-8.9, -18.4, -6.9, -0.8, 0.8, -7.0], "DD-r²SCAN": [-8.0, -20.3, -4.3, -0.9, 0.4, -7.2], "r²SCAN": [-7.9, -19.7, -4.7, -0.7, 0.3, -7.0]}, "relaxation_volume_Å3": {"HSE06": -7.4, "DD-r²SCAN": -5.3, "r²SCAN": -5.9}, "relaxation_volume_with_the_Fermi_level_at_the_conduction_band_Å3": {"HSE06": -6.8, "DD-r²SCAN": -5.6, "r²SCAN": -6.0}, "slopes_of_the_formation_energy": {"meV_per_%_of_biaxial_strain": {"(0 0 1)": {"HSE06": 211, "DD-r²SCAN": 241, "r²SCAN": 231}}, "meV_per_%_of_strain_under_uniaxial_stress": {"[1 0 0]": {"HSE06": 10, "DD-r²SCAN": -8, "r²SCAN": -5}}}}], "levels": [{"transition": "(0/-1)", "notes": ["These charges' lowest forms are different centres, on unlike sites, along unlike axes or with their parts exchanged. So this level and its shifts hold only if the defect can move from one to the other."], "above_the_valence_band_eV": {"HSE06": 4.84, "DD-r²SCAN": 5.22, "r²SCAN": 4.07}, "growth_of_its_distance_from_the_valence_band_meV_per_GPa": {"HSE06": 11, "DD-r²SCAN": 21, "r²SCAN": 16}, "growth_of_its_distance_from_the_conduction_band_meV_per_GPa": {"HSE06": -14, "DD-r²SCAN": -19, "r²SCAN": -15}}], "agreement_of_the_methods": "Each of the defect's volumes and slopes has 3 methods. Of the 9 that aren't close to zero, they differ on the sign of 1 (the uniaxial slope for the charge -1 on [1 0 0]), and their range is a median 20% of the largest size. They agree on the order of the charges' volumes.", "series_in_HSE06": {"hydrostatic_pressure": {"volume_change_%": [-1.5, 0.0, 1.5], "pressure_GPa": [2.91, 0.0, -3.05], "band_gap_eV": [5.294, 5.296, 5.311], "charge_0": {"change_in_formation_energy_meV": [-168, 0, 169], "mean_distance_from_Ta_to_its_5_nearest_O_Å": [2.001, 2.003, 2.004], "mean_distance_from_Al_to_its_5_nearest_O_Å": [1.968, 1.97, 1.972]}, "charge_-1": {"change_in_formation_energy_meV": [-125, 0, 146], "mean_distance_from_Al_to_its_5_nearest_O_Å": [1.968, 1.971, 1.971], "mean_distance_from_Ta_to_its_7_nearest_O_Å": [2.1, 2.11, 2.12]}, "(0/-1)_between_different_centres_above_the_valence_band_eV": [4.885, 4.843, 4.82]}, "biaxial_strain_on_(0 0 1)": {"strain_%": [-2.0, -1.0, 0.0, 1.0, 2.0], "stress_GPa": [-8.19, -4.09, 0.0, 3.97, 7.74], "volume_change_per_unit_strain": 1.05, "band_gap_eV": [5.553, 5.396, 5.296, 5.226, 5.17], "rise_of_the_valence_top_beyond_its_mean_slope_meV": [-42, -12, 0, -10, -36], "charge_0": {"change_in_formation_energy_meV": [-563, -272, 0, 240, 441], "mean_distance_from_Ta_to_its_5_nearest_O_Å": [1.988, 1.996, 2.003, 2.008, 2.011], "mean_distance_from_Al_to_its_5_nearest_O_Å": [1.946, 1.959, 1.97, 1.981, 2.02]}, "charge_-1": {"change_in_formation_energy_meV": [-426, -214, 0, 203, 385], "mean_distance_from_Al_to_its_5_nearest_O_Å": [1.948, 1.961, 1.971, 1.977, 1.977], "mean_distance_from_Ta_to_its_7_nearest_O_Å": [2.098, 2.103, 2.11, 2.116, 2.124]}, "(0/-1)_between_different_centres_above_the_valence_band_eV": [4.979, 4.901, 4.843, 4.805, 4.786]}, "uniaxial_stress_along_[1 0 0]": {"strain_%": [-1.0, 0.0, 1.0], "stress_GPa": [-2.3, 0.0, 2.43], "volume_change_per_unit_strain": 0.47, "band_gap_eV": [5.296, 5.296, 5.285], "charge_0": {"change_in_formation_energy_meV": [-58, 0, 64], "mean_distance_from_Ta_to_its_5_nearest_O_Å": [2.001, 2.003, 2.004], "mean_distance_from_Al_to_its_5_nearest_O_Å": [1.968, 1.97, 1.973]}, "charge_-1": {"change_in_formation_energy_meV": [-6, 0, 14], "mean_distance_from_Al_to_its_5_nearest_O_Å": [1.969, 1.971, 1.973], "mean_distance_from_Ta_to_its_7_nearest_O_Å": [2.108, 2.11, 2.112]}, "(0/-1)_between_different_centres_above_the_valence_band_eV": [4.895, 4.843, 4.793]}}, "run_times": ["HSE06 relaxation and search for lower states of the perfect supercell, in the DFT code (144 atoms): 37 s on one H200.", "HSE06 relaxation and search for lower states, in the DFT code, 2 runs (144 atoms): 34 to 44 s each on one H100.", "HSE06 relaxations and searches for lower states under strain of the perfect supercell, in the DFT code, 2 runs (144 atoms): 54 to 107 s each on one H100.", "HSE06 relaxations and searches for lower states under strain of the perfect supercell, in the DFT code (144 atoms): 51 s on one H200.", "HSE06 relaxations and searches for lower states under strain, in the DFT code, 2 runs (144 atoms): 223 to 278 s each on one H100.", "DD-r²SCAN relaxation and search for lower states of the perfect supercell, in the DFT code (144 atoms): 49 s on one H200.", "DD-r²SCAN relaxation and search for lower states, in the DFT code, 2 runs (144 atoms): 46 to 58 s each on one H100.", "r²SCAN relaxation and search for lower states of the perfect supercell, in the DFT code (144 atoms): 147 s on 8 vCPUs (AMD EPYC).", "r²SCAN relaxation and search for lower states, in the DFT code, 2 runs (144 atoms): 228 to 369 s each on 8 vCPUs (AMD EPYC 9755)."]}